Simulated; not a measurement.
{"title": "P dissolved in NbSi₂, between its sites and at its vacancies", "series": ["Light impurities in NbSi₂, at Nb vacancies", "Light impurities in NbSi₂, at Si vacancies", "Light impurities in NbSi₂, between the sites", "P in silicides, at vacancies", "P in silicides, between the sites"], "method": "Plane-wave PAW DFT in VASP 6.6.1, in a neutral periodic cell of the ideal crystal, of fixed size, with no spin–orbit coupling. The supercells have no spin, though PBEsol tested the guest's main structures for a moment. The learned potentials PET-OMat-S 1.0 and PET-MAD-S 1.6 proposed structures and shaped the optimiser's steps, and give none of the values. r²SCAN relaxed them with quicker settings: a coarse 2×2×2 k-mesh, a smearing of 0.2 eV, a cutoff of 400 eV, and softer PAW datasets, some with fewer semicore shells. Those also gave the guest's force constants, by central differences with the host held still. Its final energies are single points at 500 eV, with the recommended or harder datasets, on a 5×4×4 mesh in the coarse mesh's density (Harris's energy), extrapolated from a smearing of 0.1 eV to none. For those each structure was given any symmetry that it had within 0.1 Å, and stretched to those datasets' lattice, which was relaxed at 800 eV. r²SCAN+rVV10, PBEsol and RPBE gave single points at those structures on the coarse mesh, stretched to each one's own lattice (for r²SCAN+rVV10 only to first order, by the pressure), and take r²SCAN's correction for the mesh and its force constants. Each relaxed its own gases and elements.", "search": "Each potential relaxed the guest from starts all over the crystal and within 2.8 Å of each vacancy, and shook the lowest forms. Forms with a neighbour of another element in the vacancy, and the guest at that neighbour's site, were also sought. r²SCAN screened the unlike low ones by single points, and relaxed the likeliest. A lower form can be missed, and the guest meets no other defect or guest. Twenty random cases were searched again, harder and from another seed but with the same potentials. They gave no lower interstitial, and one trap that was 0.04 eV lower. ", "definitions": "A solution energy is that of putting one guest atom in the crystal, in the lowest form found, and is positive where that costs energy. It's static unless it has the zero-point energies, of the guest and the gas alone. At a vacancy the guest may take the empty site or lie beside it, and the removed atom joins its own pure element (body-centred cubic Nb; diamond-cubic Si), so those energies are lower in a crystal that is poor in that element, and the sites are not for one equilibrium. A binding energy is that gained when an interstitial guest meets a vacancy that is already there. A solubility is the guests per host atom in equilibrium with 1 bar of each named gas, for an ideal gas and guests that don't meet. Above about −2 it only says how far the guest's activity must fall for the solution to be dilute, and any compound that the guest forms with the host would cap it. Values at a temperature count the guest's own harmonic vibrations and its equivalent places, but not the host's vibrations, expansion, melting or changes of phase, which can be worth a decade or two. A relaxation volume is the defect's swelling of the crystal at a fixed shape: the rise in the cell's pressure times its volume, over the bulk modulus for an even scaling of the perfect crystal. A free crystal's can differ much where the crystal is anisotropic or its atoms shift under pressure, and a small one even in sign. The strain energy is roughly what the even swelling would release, and hasn't been taken off.", "known_errors": "We found no sound measurement for this sort of guest and host, so these values are unchecked. In tests, a still finer mesh moved solution and binding energies by up to 0.07 eV (6%) in eight cases, harder datasets at 600 eV by up to 0.04 eV (1%) in six, and a self-consistent density moved five solution energies by up to 0.03 eV (1%). Seventeen metals' vacancies were within 3% of a second program's. The fine mesh's own correction can be 0.6 eV (20 to 60%), so the other methods, which borrow it, aren't wholly independent. The cell's size wasn't tested. Relaxation volumes come from the coarse mesh, and were up to 12% off for five interstitials, and probably about 20% for copper's vacancy, though one doubtful test gave 50%.", "host": {"name": "NbSi₂", "structure": "CrSi₂ type", "space_group": "P6_222 (180)", "r²SCAN lattice constants, Å": [4.794, 4.794, 6.579], "r²SCAN bulk modulus, under a uniform stretch with no relaxation, GPa": 185, "supercell": "162 sites, about 13 Å or more from their images", "formation energy, eV per atom": {"r²SCAN": -0.53, "r²SCAN+rVV10": -0.56, "PBEsol": -0.66, "RPBE": -0.53}, "r²SCAN mean Bader charges, e": {"Nb": 0.88, "Si": -0.44}}, "forms": {"as an interstitial": {"solution energy, eV": {"from P₂ gas": {"static": {"r²SCAN": 2.03, "r²SCAN+rVV10": 1.88, "PBEsol": 1.82, "RPBE": 2.38}, "with zero-point energies": {"r²SCAN": 2.08, "r²SCAN+rVV10": 1.92, "PBEsol": 1.86, "RPBE": 2.42}}, "from PH₃, leaving H₂": {"static": {"r²SCAN": 3.01, "r²SCAN+rVV10": 2.85, "PBEsol": 2.89, "RPBE": 3.18}, "with zero-point energies": {"r²SCAN": 2.83, "r²SCAN+rVV10": 2.68, "PBEsol": 2.72, "RPBE": 3.02}}}, "agreement": "r²SCAN, r²SCAN+rVV10, PBEsol and RPBE put the static solution energy from P₂ gas from 1.82 to 2.38 eV, a spread of 28% of r²SCAN's value.", "log₁₀ of the solubility in this form": {"under P₂": {"100 °C": {"r²SCAN": -33.2, "r²SCAN+rVV10": -31.1, "PBEsol": -30.3, "RPBE": -37.9}, "400 °C": {"r²SCAN": -20.8, "r²SCAN+rVV10": -19.6, "PBEsol": -19.2, "RPBE": -23.4}, "800 °C": {"r²SCAN": -15.0, "r²SCAN+rVV10": -14.2, "PBEsol": -13.9, "RPBE": -16.6}}, "under PH₃ and H₂": {"100 °C": {"r²SCAN": -39.5, "r²SCAN+rVV10": -37.5, "PBEsol": -38.0, "RPBE": -42.1}, "400 °C": {"r²SCAN": -21.8, "r²SCAN+rVV10": -20.7, "PBEsol": -21.0, "RPBE": -23.3}, "800 °C": {"r²SCAN": -13.5, "r²SCAN+rVV10": -12.8, "PBEsol": -13.0, "RPBE": -14.4}}}, "r²SCAN's lowest form": {"form": "The guest lies 1.71 Å from the nearest site, which is one of Si.", "guest's nearest atoms' distances, Å": {"Si": [2.24, 2.24, 2.24, 2.24], "Nb": [2.66, 2.66, 2.66, 2.66]}, "guest's Bader charge, e": -2.02, "guest's Bader volume, Å³": 18.1, "quanta of the guest's vibrations, meV": [41, 46, 48], "relaxation volume, Å³": 15.5, "strain energy of the fixed cell, eV": 0.06, "atoms around the guest (x y z from it, Å)": "Si 1.65 0.57 -1.40; Si -0.33 1.72 1.40; Si 0.33 -1.72 1.40; Si -1.65 -0.57 -1.40; Nb 2.41 -0.03 1.12; Nb -2.41 0.03 1.12; Nb -1.23 2.07 -1.12; Nb 1.23 -2.07 -1.12"}}, "at the Nb vacancy": {"lone vacancy's formation energy, eV": {"r²SCAN": 3.98, "r²SCAN+rVV10": 4.06, "PBEsol": 3.86, "RPBE": 3.6}, "solution energy, with the making of the vacancy, eV": {"from P₂ gas": {"static": {"r²SCAN": 3.71, "r²SCAN+rVV10": 3.53, "PBEsol": 2.98, "RPBE": 3.58}, "with zero-point energies": {"r²SCAN": 3.73, "r²SCAN+rVV10": 3.56, "PBEsol": 3.01, "RPBE": 3.61}}, "from PH₃, leaving H₂": {"static": {"r²SCAN": 4.69, "r²SCAN+rVV10": 4.51, "PBEsol": 4.05, "RPBE": 4.39}, "with zero-point energies": {"r²SCAN": 4.49, "r²SCAN+rVV10": 4.32, "PBEsol": 3.87, "RPBE": 4.21}}}, "binding energy, eV": {"static": {"r²SCAN": 2.3, "r²SCAN+rVV10": 2.41, "PBEsol": 2.69, "RPBE": 2.39}, "with zero-point energies": {"r²SCAN": 2.32, "r²SCAN+rVV10": 2.43, "PBEsol": 2.71, "RPBE": 2.41}}, "agreement": "r²SCAN, r²SCAN+rVV10, PBEsol and RPBE put the static binding energy from 2.30 to 2.69 eV, a spread of 17% of r²SCAN's value.", "log₁₀ of the vacancies per host atom that would trap half of the guests": {"100 °C": {"r²SCAN": -32.7, "r²SCAN+rVV10": -34.1, "PBEsol": -38.0, "RPBE": -33.9}, "400 °C": {"r²SCAN": -18.8, "r²SCAN+rVV10": -19.6, "PBEsol": -21.7, "RPBE": -19.5}, "800 °C": {"r²SCAN": -12.4, "r²SCAN+rVV10": -12.9, "PBEsol": -14.2, "RPBE": -12.8}}, "in r²SCAN": {"form": "The guest is on a site of Si, 0.12 Å from its centre. Site with no atom of its own within 0.7 Å: Nb (2.6 Å from the guest). An atom of Si (3.0 Å from the guest) lies off the sites, or shares one.", "guest's nearest atoms' distances, Å": {"Nb": [2.55, 2.69, 2.75, 2.75], "Si": [2.59, 2.63, 2.76, 2.77, 2.85, 2.97, 3.23, 3.28, 3.28]}, "guest's Bader charge, e": -0.92, "guest's Bader volume, Å³": 17.0, "quanta of the guest's vibrations, meV": [28, 29, 36], "relaxation volume, Å³": 0.6, "strain energy of the fixed cell, eV": 0.0, "atoms around the guest (x y z from it, Å)": "Nb -0.05 1.37 -2.15; Si -0.10 -1.38 -2.19; Si -1.19 0.64 2.26; Nb 2.32 1.37 -0.01; Nb 0.03 -2.75 0.08; Nb -2.40 1.36 0.03; Si 2.41 -1.34 0.04; Si -2.39 -1.39 0.01; Si 0.03 2.85 0.02; Si 1.24 -1.49 2.25; Si -2.39 -0.05 -2.18; Si -1.28 -2.05 2.21; Si 2.44 -0.05 -2.20; Si 1.17 2.18 2.24"}}, "at the Si vacancy": {"lone vacancy's formation energy, eV": {"r²SCAN": 2.42, "r²SCAN+rVV10": 2.56, "PBEsol": 2.78, "RPBE": 2.31}, "solution energy, with the making of the vacancy, eV": {"from P₂ gas": {"static": {"r²SCAN": -1.09, "r²SCAN+rVV10": -1.26, "PBEsol": -1.27, "RPBE": -0.7}, "with zero-point energies": {"r²SCAN": -1.07, "r²SCAN+rVV10": -1.24, "PBEsol": -1.24, "RPBE": -0.67}}, "from PH₃, leaving H₂": {"static": {"r²SCAN": -0.12, "r²SCAN+rVV10": -0.29, "PBEsol": -0.2, "RPBE": 0.1}, "with zero-point energies": {"r²SCAN": -0.31, "r²SCAN+rVV10": -0.48, "PBEsol": -0.38, "RPBE": -0.07}}}, "binding energy, eV": {"static": {"r²SCAN": 5.55, "r²SCAN+rVV10": 5.7, "PBEsol": 5.87, "RPBE": 5.39}, "with zero-point energies": {"r²SCAN": 5.56, "r²SCAN+rVV10": 5.71, "PBEsol": 5.88, "RPBE": 5.4}}, "agreement": "r²SCAN, r²SCAN+rVV10, PBEsol and RPBE put the static binding energy from 5.39 to 5.87 eV, a spread of 9% of r²SCAN's value.", "log₁₀ of the vacancies per host atom that would trap half of the guests": {"100 °C": {"r²SCAN": -75.8, "r²SCAN+rVV10": -77.8, "PBEsol": -80.1, "RPBE": -73.6}, "400 °C": {"r²SCAN": -42.4, "r²SCAN+rVV10": -43.5, "PBEsol": -44.8, "RPBE": -41.2}, "800 °C": {"r²SCAN": -26.9, "r²SCAN+rVV10": -27.6, "PBEsol": -28.4, "RPBE": -26.1}}, "in r²SCAN": {"form": "The guest is on a site of Si, 0.03 Å from its centre.", "guest's nearest atoms' distances, Å": {"Nb": [2.58, 2.58, 2.69, 2.69, 2.85], "Si": [2.59, 2.59, 2.64, 2.91, 2.91, 3.16, 3.16]}, "guest's Bader charge, e": -1.0, "guest's Bader volume, Å³": 16.5, "quanta of the guest's vibrations, meV": [31, 32, 41], "relaxation volume, Å³": -1.4, "strain energy of the fixed cell, eV": 0.0, "atoms around the guest (x y z from it, Å)": "Nb 1.27 -0.63 2.15; Nb 0.09 1.42 -2.15; Si -1.13 0.68 2.23; Si 0.03 -1.32 -2.23; Si -2.28 -1.32 0.00; Nb -2.29 1.43 0.00; Nb 0.09 -2.69 0.00; Nb 2.47 1.43 0.00; Si 0.16 2.91 0.00; Si 2.60 -1.32 0.00; Si -2.27 0.01 -2.21; Si -1.12 -1.97 2.21; Si 2.57 0.01 -2.20; Si 1.30 2.22 2.20"}}}, "run_times": ["a perfect crystal, relaxed in r²SCAN in VASP, 4 runs (1 to 9 atoms): 56 to 686 s each on 32 vCPUs (AMD EPYC, Intel Xeon).", "a perfect crystal, relaxed in PBEsol in VASP, 3 runs (1 to 9 atoms): 35 to 513 s each on 32 vCPUs (AMD EPYC).", "a perfect crystal, relaxed in RPBE in VASP, 3 runs (1 to 9 atoms): 33 to 371 s each on 32 vCPUs (AMD EPYC, Intel Xeon).", "a perfect crystal, relaxed in r²SCAN+rVV10 in VASP, 3 runs (1 to 9 atoms): 77 to 641 s each on 32 vCPUs (AMD EPYC).", "a reference gas, relaxed in r²SCAN in VASP, with its vibrations, 3 runs (2 to 4 atoms): 186 to 377 s each on 16 vCPUs (AMD EPYC).", "a reference gas, relaxed in PBEsol in VASP, with its vibrations, 3 runs (2 to 4 atoms): 65 to 195 s each on 16 vCPUs (AMD EPYC, Intel Xeon).", "a reference gas, relaxed in RPBE in VASP, with its vibrations, 3 runs (2 to 4 atoms): 90 to 153 s each on 16 vCPUs (AMD EPYC).", "a reference gas, relaxed in r²SCAN+rVV10 in VASP, with its vibrations, 3 runs (2 to 4 atoms): 446 to 859 s each on 16 vCPUs (AMD EPYC).", "single points in r²SCAN and r²SCAN+rVV10 in VASP, with Bader charges by critic2, and r²SCAN's levels on the fine mesh, 12 runs (161 to 163 atoms): 4,396 to 19,456 s each on 32 vCPUs (AMD EPYC, Intel Xeon).", "a PBEsol single point in VASP, on the coarse mesh, 12 runs (161 to 163 atoms): 934 to 1,747 s each on 16 vCPUs (AMD EPYC, Intel Xeon).", "a RPBE single point in VASP, on the coarse mesh, 12 runs (161 to 163 atoms): 966 to 2,998 s each on 16 vCPUs (AMD EPYC, Intel Xeon).", "a search for forms and paths with the learned potential PET-OMat-S 1.0, which only proposes structures (163 atoms): 1,026 s on 8 vCPUs (AMD EPYC).", "a search for forms and paths with the learned potential PET-MAD-S 1.6, which only proposes structures (163 atoms): 2,235 s on 8 vCPUs (AMD EPYC).", "the choice of the next runs, with any further paths from the learned potential PET-OMat-S 1.0, 7 runs: 2 to 533 s each on 4 vCPUs (AMD EPYC, Intel Xeon).", "a r²SCAN single point in VASP, to screen a proposed structure, 62 runs (161 to 163 atoms): 880 to 6,567 s each on 16 vCPUs (AMD EPYC, Intel Xeon).", "a r²SCAN relaxation in VASP, with the guest's force constants, 7 runs (162 to 163 atoms): 3,188 to 12,574 s each on 32 vCPUs (AMD EPYC, Intel Xeon).", "a r²SCAN search for a saddle in VASP, with the guest's force constants and a descent to its ends, 12 runs (163 atoms): 5,868 to 12,423 s each on 32 vCPUs (AMD EPYC, Intel Xeon).", "PBEsol single points in VASP, with and without spin, 4 runs (162 to 163 atoms): 3,081 to 3,873 s each on 16 vCPUs (AMD EPYC, Intel Xeon).", "a search for single sites' forms with the learned potential PET-MAD-S 1.6, which only proposes structures, 2 runs (161 atoms): 703 to 851 s each on 4 vCPUs (AMD EPYC).", "a search for single sites' forms with the learned potential PET-OMat-S 1.0, which only proposes structures, 2 runs (161 atoms): 468 to 599 s each on 4 vCPUs (AMD EPYC).", "a r²SCAN relaxation in VASP, 2 runs (161 atoms): 1,862 to 2,012 s each on 32 vCPUs (AMD EPYC).", "a search for the guest's forms at a vacancy with the learned potential PET-OMat-S 1.0, which only proposes structures, 4 runs (162 atoms): 201 to 375 s each on 8 vCPUs (AMD EPYC).", "a search for the guest's forms at a vacancy with the learned potential PET-MAD-S 1.6, which only proposes structures, 2 runs (162 atoms): 310 to 344 s each on 8 vCPUs (AMD EPYC, Intel Xeon)."]}